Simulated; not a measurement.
{"series": "Whole layers on bare TaC(100)", "what_changes": "the metal", "about": "These values are gathered from the members' own records, and the series may have further members that aren't given here. A pair of members is compared in the methods that have both. The methods disagree on it if two put it in opposite orders, each by more than any stated margin, and it's otherwise too close to tell if one is within that margin. Signs are counted likewise. A percentage is null where the mean size is within the margin. Agreement between methods doesn't show that they're right.", "quantities": [{"quantity": "layer 1's energy per atom over the bulk metal, in eV", "methods_and_checks": ["Slab DFT in our DFT code, on pseudomorphic layers in the face's smallest cell, whose stacking r²SCAN+rVV10 chose and each method relaxed (VASP's values are single points). A negative first layer wets. This method missed our own mark against measurements. In r²SCAN+rVV10 the first layer's sign gave the observed growth in 29 of 35 pairs, and wrongly said 'wets' in 1 and 'does not wet' in 5, while guessing that metals alone are wetted gets 29. Most of the latter misses are cobalt's. Real growth needn't be in equilibrium, and no nitride or carbide was among those pairs. On twelve of their own faces, metals' layers, which should be zero, were within 0.04 eV of it (about 1% of their cohesive energies). The smallest cell can hold a layer that isn't stable. "], "members": [{"member": "Ag", "r²SCAN+rVV10": 0.52, "PBEsol": 0.46, "rev-vdW-DF2": 0.39, "RPBE": 0.35}, {"member": "Al", "r²SCAN+rVV10": 0.08, "PBEsol": 0.02, "rev-vdW-DF2": -0.06, "RPBE": 0.16}, {"member": "Au", "r²SCAN+rVV10": 0.63, "PBEsol": 0.73, "rev-vdW-DF2": 0.46, "RPBE": 0.32}, {"member": "Co", "r²SCAN+rVV10": 1.12, "PBEsol": 1.1, "rev-vdW-DF2": 1.02, "RPBE": 0.99}, {"member": "Cu", "r²SCAN+rVV10": 0.78, "PBEsol": 0.7, "rev-vdW-DF2": 0.61, "RPBE": 0.6}, {"member": "Fe", "r²SCAN+rVV10": 0.95, "PBEsol": 1.11, "rev-vdW-DF2": 1.03, "RPBE": 0.96}, {"member": "Hf", "r²SCAN+rVV10": -0.12, "PBEsol": -0.11, "rev-vdW-DF2": -0.11, "RPBE": 0.02}, {"member": "Ir", "r²SCAN+rVV10": 1.04, "PBEsol": 1.03, "rev-vdW-DF2": 0.92, "RPBE": 0.9}, {"member": "Mg", "r²SCAN+rVV10": -0.28, "PBEsol": -0.27, "rev-vdW-DF2": -0.28, "RPBE": -0.08}, {"member": "Mo", "r²SCAN+rVV10": 1.45, "PBEsol": 1.36, "rev-vdW-DF2": 1.3, "RPBE": 1.31}, {"member": "Nb", "note": "Its own record lists doubts.", "r²SCAN+rVV10": 0.5, "PBEsol": 0.52, "rev-vdW-DF2": 0.49, "RPBE": 0.53}, {"member": "Ni", "note": "Its own record lists doubts.", "r²SCAN+rVV10": 0.85, "PBEsol": 0.7, "rev-vdW-DF2": 0.62, "RPBE": 0.62}, {"member": "Os", "r²SCAN+rVV10": 1.87, "PBEsol": 1.83, "rev-vdW-DF2": 1.71, "RPBE": 1.7}, {"member": "Pb", "note": "Its own record lists doubts.", "r²SCAN+rVV10": -0.03, "PBEsol": 0.02, "rev-vdW-DF2": 0.01, "RPBE": 0.16}, {"member": "Pd", "note": "Its own record lists doubts.", "r²SCAN+rVV10": 0.28, "PBEsol": 0.19, "rev-vdW-DF2": 0.15, "RPBE": 0.09}, {"member": "Pt", "note": "Its own record lists doubts.", "r²SCAN+rVV10": 0.58, "PBEsol": 0.51, "rev-vdW-DF2": 0.44, "RPBE": 0.41}, {"member": "Re", "r²SCAN+rVV10": 1.98, "PBEsol": 1.9, "rev-vdW-DF2": 1.8, "RPBE": 1.82}, {"member": "Rh", "r²SCAN+rVV10": 0.5, "PBEsol": 0.49, "rev-vdW-DF2": 0.43, "RPBE": 0.38}, {"member": "Ru", "r²SCAN+rVV10": 1.11, "PBEsol": 1.13, "rev-vdW-DF2": 1.05, "RPBE": 0.99}, {"member": "Ta", "r²SCAN+rVV10": 0.82, "PBEsol": 0.78, "rev-vdW-DF2": 0.74, "RPBE": 0.79}, {"member": "Ti", "r²SCAN+rVV10": -0.11, "PBEsol": -0.03, "rev-vdW-DF2": -0.03, "RPBE": 0.04}, {"member": "V", "note": "Its own record lists doubts.", "r²SCAN+rVV10": 0.68, "PBEsol": 0.93, "rev-vdW-DF2": 0.89, "RPBE": 0.84}, {"member": "W", "r²SCAN+rVV10": 2.02, "PBEsol": 1.85, "rev-vdW-DF2": 1.76, "RPBE": 1.82}, {"member": "Zn", "note": "Its own record lists doubts.", "r²SCAN+rVV10": 0.48, "PBEsol": 0.43, "rev-vdW-DF2": 0.31, "RPBE": 0.36}, {"member": "Zr", "r²SCAN+rVV10": -0.43, "PBEsol": -0.38, "rev-vdW-DF2": -0.37, "RPBE": -0.23}], "agreement": {"margin": 0.04, "PBEsol against r²SCAN+rVV10": {"on_each_member's_sign": {"agree": 22, "disagree": 0, "too_close_to_tell": 3}, "on_each_pair's_order": {"agree": 276, "disagree": 4, "too_close_to_tell": 20}, "mean_difference": -0.0108, "mean_absolute_difference_as_percent_of_the_mean_size": 9.2, "mean_absolute_difference_in_changes_between_members_as_percent_of_their_mean_size": 13.4}, "rev-vdW-DF2 against r²SCAN+rVV10": {"on_each_member's_sign": {"agree": 22, "disagree": 1, "too_close_to_tell": 2}, "on_each_pair's_order": {"agree": 273, "disagree": 6, "too_close_to_tell": 21}, "mean_difference": -0.0796, "mean_absolute_difference_as_percent_of_the_mean_size": 15.4, "mean_absolute_difference_in_changes_between_members_as_percent_of_their_mean_size": 16.6}, "RPBE against r²SCAN+rVV10": {"on_each_member's_sign": {"agree": 22, "disagree": 0, "too_close_to_tell": 3}, "on_each_pair's_order": {"agree": 272, "disagree": 10, "too_close_to_tell": 18}, "mean_difference": -0.0568, "mean_absolute_difference_as_percent_of_the_mean_size": 19.5, "mean_absolute_difference_in_changes_between_members_as_percent_of_their_mean_size": 22.9}}}, {"quantity": "layer 2's energy per atom over the bulk metal, in eV", "methods_and_checks": ["Slab DFT in our DFT code, on pseudomorphic layers in the face's smallest cell, whose stacking r²SCAN+rVV10 chose and each method relaxed (VASP's values are single points). A negative first layer wets. This method missed our own mark against measurements. In r²SCAN+rVV10 the first layer's sign gave the observed growth in 29 of 35 pairs, and wrongly said 'wets' in 1 and 'does not wet' in 5, while guessing that metals alone are wetted gets 29. Most of the latter misses are cobalt's. Real growth needn't be in equilibrium, and no nitride or carbide was among those pairs. On twelve of their own faces, metals' layers, which should be zero, were within 0.04 eV of it (about 1% of their cohesive energies). The smallest cell can hold a layer that isn't stable. "], "members": [{"member": "Ag", "r²SCAN+rVV10": -0.11, "PBEsol": -0.11, "rev-vdW-DF2": -0.09, "RPBE": -0.08}, {"member": "Al", "r²SCAN+rVV10": -0.03, "PBEsol": -0.01, "rev-vdW-DF2": 0.0, "RPBE": 0.02}, {"member": "Au", "r²SCAN+rVV10": -0.14, "PBEsol": -0.34, "rev-vdW-DF2": -0.11, "RPBE": 0.0}, {"member": "Co", "r²SCAN+rVV10": -0.33, "PBEsol": -0.03, "rev-vdW-DF2": -0.1, "RPBE": -0.13}, {"member": "Cu", "r²SCAN+rVV10": -0.21, "PBEsol": -0.19, "rev-vdW-DF2": -0.2, "RPBE": -0.17}, {"member": "Fe", "r²SCAN+rVV10": -0.46, "PBEsol": -0.42, "rev-vdW-DF2": -0.47, "RPBE": -0.49}, {"member": "Hf", "r²SCAN+rVV10": -0.17, "PBEsol": -0.16, "rev-vdW-DF2": -0.16, "RPBE": -0.14}, {"member": "Ir", "r²SCAN+rVV10": 0.86, "PBEsol": 0.78, "rev-vdW-DF2": 0.75, "RPBE": 0.71}, {"member": "Mg", "r²SCAN+rVV10": -0.03, "PBEsol": -0.02, "rev-vdW-DF2": -0.04, "RPBE": -0.02}, {"member": "Mo", "r²SCAN+rVV10": -0.47, "PBEsol": -0.44, "rev-vdW-DF2": -0.42, "RPBE": -0.37}, {"member": "Nb", "note": "Its own record lists doubts.", "r²SCAN+rVV10": 0.19, "PBEsol": 0.2, "rev-vdW-DF2": 0.18, "RPBE": 0.17}, {"member": "Ni", "note": "Its own record lists doubts.", "r²SCAN+rVV10": 0.02, "PBEsol": 0.12, "rev-vdW-DF2": 0.07, "RPBE": 0.07}, {"member": "Os", "r²SCAN+rVV10": 0.51, "PBEsol": 0.53, "rev-vdW-DF2": 0.49, "RPBE": 0.41}, {"member": "Pb", "note": "Its own record lists doubts.", "r²SCAN+rVV10": 0.09, "PBEsol": 0.14, "rev-vdW-DF2": 0.16, "RPBE": 0.19}, {"member": "Pd", "note": "Its own record lists doubts.", "r²SCAN+rVV10": 0.09, "PBEsol": 0.1, "rev-vdW-DF2": 0.06, "RPBE": 0.02}, {"member": "Pt", "note": "Its own record lists doubts.", "r²SCAN+rVV10": 0.11, "PBEsol": 0.13, "rev-vdW-DF2": 0.09, "RPBE": 0.06}, {"member": "Re", "r²SCAN+rVV10": -0.54, "PBEsol": -0.51, "rev-vdW-DF2": -0.49, "RPBE": -0.5}, {"member": "Rh", "r²SCAN+rVV10": 0.54, "PBEsol": 0.68, "rev-vdW-DF2": 0.61, "RPBE": 0.51}, {"member": "Ru", "r²SCAN+rVV10": 0.47, "PBEsol": 0.59, "rev-vdW-DF2": 0.53, "RPBE": 0.45}, {"member": "Ta", "r²SCAN+rVV10": 0.03, "PBEsol": 0.0, "rev-vdW-DF2": 0.01, "RPBE": 0.06}, {"member": "Ti", "r²SCAN+rVV10": -0.2, "PBEsol": -0.22, "rev-vdW-DF2": -0.23, "RPBE": -0.22}, {"member": "V", "note": "Its own record lists doubts.", "r²SCAN+rVV10": -0.45, "PBEsol": -0.63, "rev-vdW-DF2": -0.62, "RPBE": -0.52}, {"member": "W", "r²SCAN+rVV10": -0.42, "PBEsol": -0.43, "rev-vdW-DF2": -0.4, "RPBE": -0.32}, {"member": "Zn", "note": "Its own record lists doubts.", "r²SCAN+rVV10": -0.16, "PBEsol": -0.14, "rev-vdW-DF2": -0.08, "RPBE": -0.03}, {"member": "Zr", "r²SCAN+rVV10": 0.01, "PBEsol": 0.01, "rev-vdW-DF2": 0.0, "RPBE": 0.01}], "agreement": {"margin": 0.04, "PBEsol against r²SCAN+rVV10": {"on_each_member's_sign": {"agree": 19, "disagree": 0, "too_close_to_tell": 6}, "on_each_pair's_order": {"agree": 256, "disagree": 9, "too_close_to_tell": 35}, "mean_difference": 0.0172, "mean_absolute_difference_as_percent_of_the_mean_size": 22.1, "mean_absolute_difference_in_changes_between_members_as_percent_of_their_mean_size": 23.9}, "rev-vdW-DF2 against r²SCAN+rVV10": {"on_each_member's_sign": {"agree": 20, "disagree": 0, "too_close_to_tell": 5}, "on_each_pair's_order": {"agree": 261, "disagree": 4, "too_close_to_tell": 35}, "mean_difference": 0.0136, "mean_absolute_difference_as_percent_of_the_mean_size": 18.4, "mean_absolute_difference_in_changes_between_members_as_percent_of_their_mean_size": 18.7}, "RPBE against r²SCAN+rVV10": {"on_each_member's_sign": {"agree": 17, "disagree": 0, "too_close_to_tell": 8}, "on_each_pair's_order": {"agree": 254, "disagree": 3, "too_close_to_tell": 43}, "mean_difference": 0.0196, "mean_absolute_difference_as_percent_of_the_mean_size": 24.2, "mean_absolute_difference_in_changes_between_members_as_percent_of_their_mean_size": 23.5}}}]}